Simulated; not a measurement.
{"series": "Core-level shifts of the host's atoms around an interstitial guest in cubic BN", "what_changes": "the guest and the charge, and with them at times the shape or the kind of site", "about": "These values are gathered from the members' own records, and the series may have further members that aren't given here. A pair of members is compared in the methods that have both. The methods disagree on it if two put it in opposite orders, each by more than any stated margin, and it's otherwise too close to tell if one is within that margin. Signs are counted likewise. A percentage is null where the mean size is within the margin. Agreement between methods doesn't show that they're right.", "quantities": [{"quantity": "the N 1s shift of any N that is bonded to H, or else of the defect's own N, or else of the one whose bonds it changes most, or if our count of bonds finds none, of the one within 5.5 Å that has the largest initial-state shift, against its own site in the perfect crystal (or, if it's on none, the mean of the sites), in eV", "methods_and_checks": ["Each is a ΔSCF shift in VASP, with a whole core hole, on r²SCAN's structure in a cell of 216 sites, and is positive for a higher binding energy. A small v is a vacancy. This method missed its lab check: r²SCAN's shifts of hosts' atoms were a mean 56% off those measured for the same bonds at surfaces, at interfaces and in films, mostly too large at charged defects and too small at neutral ones, and its shifts of guests were 89% off. That of Si–H in silicon had the wrong sign, and no metal's line was checked."], "members": [{"member": "H_i(+1)", "note": "The N is on or near a site of its own, 1.0 Å from the nearest part of the defect, and has 1 H at 1.01 Å and 3 B at 1.56 Å.", "r²SCAN": 1.47, "HSE06": 1.48, "PBEsol": 1.38}, {"member": "H_i(-1)", "note": "The N is on or near a site of its own, 3.2 Å from the nearest part of the defect, and has 4 B at 1.51 to 1.98 Å.", "r²SCAN": -2.07, "HSE06": -2.14, "PBEsol": -2.05}], "agreement": {"margin": 0.1, "all methods": {"on_each_member's_sign": {"agree": 2, "disagree": 0}, "on_each_pair's_order": {"agree": 1, "disagree": 0}}, "HSE06 against r²SCAN": {"on_each_member's_sign": {"agree": 2, "disagree": 0}, "on_each_pair's_order": {"agree": 1, "disagree": 0}, "mean_difference": -0.03, "mean_absolute_difference_as_percent_of_the_mean_size": 2.3, "mean_absolute_difference_in_changes_between_members_as_percent_of_their_mean_size": 2.3}, "PBEsol against r²SCAN": {"on_each_member's_sign": {"agree": 2, "disagree": 0}, "on_each_pair's_order": {"agree": 1, "disagree": 0}, "mean_difference": -0.035, "mean_absolute_difference_as_percent_of_the_mean_size": 3.1, "mean_absolute_difference_in_changes_between_members_as_percent_of_their_mean_size": 3.1}}}, {"quantity": "the B 1s shift of the defect's own B, or else of the one whose bonds it changes most, or if our count of bonds finds none, of the one within 5.5 Å that has the largest initial-state shift, against its own site in the perfect crystal (or, if it's on none, the mean of the sites), in eV", "methods_and_checks": ["Each is a ΔSCF shift in VASP, with a whole core hole, on r²SCAN's structure in a cell of 216 sites, and is positive for a higher binding energy. A small v is a vacancy. This method missed its lab check: r²SCAN's shifts of hosts' atoms were a mean 56% off those measured for the same bonds at surfaces, at interfaces and in films, mostly too large at charged defects and too small at neutral ones, and its shifts of guests were 89% off. That of Si–H in silicon had the wrong sign, and no metal's line was checked. In our test on one pair of gas molecules, the frozen core of this PAW file for B made the B 1s shift 7% larger than all-electron ΔSCF's in PySCF."], "members": [{"member": "H_i(+1)", "note": "The B is on or near a site of its own, 1.4 Å from the nearest part of the defect, and has 1 H at 1.40 Å and 3 N at 1.46 to 1.51 Å.", "r²SCAN": 1.79, "HSE06": 1.94, "PBEsol": 1.69}, {"member": "H_i(-1)", "note": "The B is on or near a site of its own, 1.2 Å from the nearest part of the defect, and has 1 H at 1.18 Å and 4 N at 1.57 to 1.98 Å.", "r²SCAN": -1.77, "HSE06": -1.75, "PBEsol": -1.75}], "agreement": {"margin": 0.1, "all methods": {"on_each_member's_sign": {"agree": 2, "disagree": 0}, "on_each_pair's_order": {"agree": 1, "disagree": 0}}, "HSE06 against r²SCAN": {"on_each_member's_sign": {"agree": 2, "disagree": 0}, "on_each_pair's_order": {"agree": 1, "disagree": 0}, "mean_difference": 0.085, "mean_absolute_difference_as_percent_of_the_mean_size": 4.8, "mean_absolute_difference_in_changes_between_members_as_percent_of_their_mean_size": 3.7}, "PBEsol against r²SCAN": {"on_each_member's_sign": {"agree": 2, "disagree": 0}, "on_each_pair's_order": {"agree": 1, "disagree": 0}, "mean_difference": -0.04, "mean_absolute_difference_as_percent_of_the_mean_size": 3.4, "mean_absolute_difference_in_changes_between_members_as_percent_of_their_mean_size": 3.4}}}]}